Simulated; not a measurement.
{"material": "I-43d Sc₄C₃(110) on P-4m2 InGaAs₂(100) [zincblende (110)]", "family": "junctions of semiconductors and insulators", "design": {"substrate": "InGaAs2", "film": "Sc4C3", "fit": 1}, "method": "One abrupt interface between two stoichiometric slabs in vacuum, at 0 K, with the film strained to the substrate. Indices are on the axes of each space group's standard setting. Each crystal was relaxed beforehand in r²SCAN+rVV10 in VASP. The learned potential PET-MAD ranked its faces and endings, and with D3 chose the arrangement, and but for magnetic metals and some other magnets set the film's thinning and inner displacements and each slab's far face, which DFT holds as they are. r²SCAN+rVV10 in our DFT code (PAW, 480 eV, dipole correction) relaxed up to 6 Å on each side of the interface, and the same atoms of each slab alone, for up to three pairs of endings. The values are those of the pair with the highest work of separation less the cost of its two cuts, which is the potential's less what the bare slabs gain in DFT. That pair's bare film is then compared, by its shape, with a table, made once beforehand, of the substrates that this library's calculations relaxed for the same cut of its face. Here the most like of them lies clearly above the lowest in a cell that tiles this one, of those with no more paired anions. So the film is also started from that lowest slab, strained to fit, and relaxed and run in the same way as the search's. It ends 0.23 J/m² lower, so the work of separation, the film's bare levels and the dipole are that film's. The field that carries the film's band edges to the interface in the joined cell is still fitted with the search's own film. Band edges are those of the unstrained bulk crystals in HSE06, plus any spin–orbit shift, lined up by the atoms' potentials in each slab's middle, and followed to the interface along any field there. The spin–orbit shifts of InGaAs₂ are from r²SCAN in VASP.", "check_against_measurements": {"summary": "The valence offsets were compared with published measurements on 103 pairs, whatever face was measured, and the conduction offsets on 40, many of them derived from measured gaps. They were 0.91 and 0.93 eV off (root mean square). Half of the valence offsets were within 0.38 eV, but 19 missed by over 1 eV, and the worst by 3.9 eV. Sorted afterwards, those with a face that is said to be made neutral by a partly filled plane, or with a warning of a field, did no better than predicting no change, and those with a gap of over 6 eV were about 1.2 eV off. The work and the dipole are unchecked. About a fifth of the library was added after this comparison: most of its magnets, ordered alloys and semimetals, every crystal of over 24 atoms, and those with Pr, Nd or a noble gas.", "properties": {"valence offset": {"bar": "missed, with a mean error in a change of 0.92 eV, against a bar of 0.35 and 1.76 for predicting no change", "least_change_taken_as_resolved": "0.95 eV"}, "conduction offset": {"bar": "missed, with a mean error in a change of 0.70 eV, against a bar of 0.35 and 1.42 for predicting no change", "least_change_taken_as_resolved": "0.95 eV"}}}, "warnings": ["Under this face, InGaAs₂'s ordered cell has planes with unlike shares of In and Ga, where a random alloy's are alike. So its bare levels and the values belong to this ordering and ending, and needn't be the alloy's.", "InGaAs₂ is a small ordered cell, which stands for a crystal whose mixed atoms are usually disordered. Its gap and band edges may differ from a random one's by a few tenths of an eV.", "Nothing tests how far the two crystals would react in time, or whether this interface could be grown. Other faces, endings or oxygen contents can give very different values."], "caution": "Some of these results are doubtful; see the notes after them.", "substrate": {"formula": "InGaAs2", "space_group": "P-4m2", "lattice_lengths_A": [4.129, 4.129, 5.929], "face": "(100)", "cells_in_the_ending": 1, "outer_planes_before_relaxing": "GaAs, InAs at 2.1 Å", "on_the_relaxed_bare_face": "each element's outermost atom lies at a depth of 0.0 Å for As, 0.8 Å for Ga and 2.2 Å for In", "hse06_gap_eV": 0.56, "r2scan_rvv10_gap_without_spin_orbit_coupling_eV": 0.33, "spin_orbit_coupling_included": true, "bare_ionisation_energy_eV": 5.18, "bare_electron_affinity_eV": 4.62}, "film": {"formula": "Sc4C3", "space_group": "I-43d", "lattice_lengths_A": [7.194, 7.194, 7.194], "face": "(110)", "cells_in_the_ending": 1, "outer_planes_before_relaxing": "Sc, Sc at 0.5 Å, C at 1.1 Å, C at 1.8 Å (the cut goes through a plane of Sc₂, and leaves it partly filled, with Sc)", "on_the_relaxed_bare_face": "each element's outermost atom lies at a depth of 0.0 Å for Sc and 0.9 Å for C", "note": "The lattice lengths are the unstrained crystal's, and the bare levels the strained film's.", "hse06_gap_eV": 0.97, "r2scan_rvv10_gap_without_spin_orbit_coupling_eV": 0.53, "spin_orbit_coupling_included": false, "bare_ionisation_energy_eV": null, "bare_electron_affinity_eV": null}, "fit": "2 cells of Sc₄C₃(110) on 3 of InGaAs₂(100), with [001] along [011], in 73.4 Å² and 198 atoms; the film is strained by +0.9% and −0.6% in the plane and +0.1% along its normal", "values": {"valence_offset_eV": 0.83, "conduction_offset_eV": 1.24, "work_of_separation_J_per_m2": 1.95, "shortest_distance_across_A": 1.97, "interface_dipole_eV": null, "alignment": "a broken gap (type III), with the lower conduction edge in InGaAs₂ and the higher valence edge in Sc₄C₃"}, "standard_errors": {"valence_offset_eV": 0.2, "conduction_offset_eV": 0.2, "interface_dipole_eV": null}, "definitions": {"valence_offset_eV": "The film's valence edge less the substrate's.", "conduction_offset_eV": "The film's conduction edge less the substrate's.", "work_of_separation_J_per_m2": "The energy to part the interface into two relaxed slabs, with the film still strained.", "shortest_distance_across_A": "The shortest distance between an atom of the substrate and one of the film.", "interface_dipole_eV": "How far joining raises the film's levels against the substrate's, from where a common vacuum level puts them.", "standard_errors": "Rough allowances for tied endings, a field in a slab, charge in r²SCAN's bands or a semimetal's gap on the k-mesh. They aren't statistical, and leave out the method's own error."}, "search": ["the learned potential PET-MAD, with D3's dispersion, relaxed 64 placings of 4 pairs of endings, and has a work of separation of 2.24 J/m² for this one, against its own bare slabs", "InGaAs₂ ends, before relaxing and in one cell of its face, in GaAs, InAs at 2.1 Å", "Sc₄C₃ ends, before relaxing and in one cell of its face, in Sc, Sc at 0.5 Å, C at 1.1 Å, C at 1.8 Å (the cut goes through a plane of Sc₂, and leaves it partly filled, with Sc)", "InGaAs₂'s indices are on its ordered cell's axes, and its (100) is the (110) face of its parent zincblende"], "other_endings": ["with Sc₄C₃ ending in Sc, ScC at 0.6 Å, C at 1.3 Å, ScC at 2.0 Å (the cut goes through a plane of Sc₂, and leaves it partly filled, with Sc), the search's own cells rank 0.21 J/m² behind in the same DFT, and that pair was taken no further", "with InGaAs₂ ending in InAs, GaAs at 2.1 Å, the search's own cells rank 0.24 J/m² behind in the same DFT, and that pair was taken no further"], "bonding": "shortest distance across 1.97 Å (C–Ga, the film's atom first); contacts within 1.17 times their covalent radii and 0.7 Å of both atoms' shortest: C–Ga 5.4 per nm² at 1.97–2.06 Å, Sc–Ga 2.7 per nm² at 2.62–2.70 Å, Sc–As 13.6 per nm² at 2.68–3.20 Å, Sc–In 2.7 per nm² at 3.29–3.40 Å", "structure": {"cell_A": [[4.129, 5.929, 0.0], [-8.257, 5.929, 0.0], [0.0, 0.0, 60.48]], "symbols": "In As Ga As In As Ga As In As Ga As In As Ga As In As Ga As In As Ga As In As Ga As In As Ga As In As Ga As In As Ga As In As Ga As In As Ga As In As Ga As In As Ga As In As Ga As In As Ga As In As Ga As In As Ga As Sc Sc C C C Sc Sc Sc Sc C C C Sc Sc Sc Sc C C C Sc Sc Sc Sc C C C Sc Sc Sc Sc C C C Sc Sc Sc Sc C C C Sc Sc Sc Sc C C C Sc Sc Sc Sc C C C Sc Sc Sc Sc C C C Sc Sc Sc Sc C C C Sc Sc Sc Sc C C C Sc Sc Sc Sc C C C Sc Sc Sc Sc C C C Sc Sc Sc Sc C C C Sc Sc Sc Sc C C C Sc Sc Sc Sc C C C Sc Sc Sc Sc C C C Sc Sc Sc Sc C C C Sc Sc", "substrate_atoms": 72, "positions_from_the_learned_potential_A": [[-4.13, 5.51, 7.41], [-2.07, 10.03, 6.78], [-2.06, 8.91, 8.98], [-4.13, 7.53, 9.02], [-4.13, 5.92, 11.11], [-2.06, 10.24, 11.09], [-2.06, 8.89, 13.16], [-4.13, 7.53, 13.16], [-4.13, 5.93, 15.23], [-2.06, 10.26, 15.23], [-2.06, 8.89, 17.29], [-4.13, 7.53, 17.29], [-4.13, 5.93, 19.36], [-2.06, 10.26, 19.36], [-2.06, 8.89, 21.42], [-4.13, 7.53, 21.42], [-4.13, 5.93, 23.49], [-2.06, 10.26, 23.49], [-2.08, 8.95, 25.58], [-4.13, 7.58, 25.52], [-4.13, 5.77, 27.34], [-2.14, 10.2, 27.71], [-2.66, 8.08, 31.16], [-4.26, 6.71, 29.85], [-4.13, 11.44, 7.41], [2.06, 4.1, 6.78], [2.07, 2.98, 8.98], [0.0, 1.6, 9.02], [-4.13, 11.85, 11.11], [2.06, 4.31, 11.09], [2.06, 2.96, 13.16], [0.0, 1.6, 13.16], [0.0, 0.0, 15.23], [2.06, 4.33, 15.23], [2.06, 2.96, 17.29], [0.0, 1.6, 17.29], [0.0, 0.0, 19.36], [2.06, 4.33, 19.36], [2.06, 2.96, 21.42], [0.0, 1.6, 21.42], [0.0, 0.0, 23.49], [2.06, 4.33, 23.49], [2.07, 3.01, 25.58], [0.01, 1.64, 25.51], [0.05, 0.13, 27.59], [2.18, 4.3, 27.72], [-5.64, 8.59, 29.84], [0.06, 1.74, 29.73], [-0.01, 5.51, 7.41], [-2.07, 4.1, 6.78], [-2.06, 2.98, 8.98], [0.0, 7.53, 9.02], [0.0, 5.92, 11.11], [-2.06, 4.31, 11.09], [-2.06, 2.96, 13.16], [0.0, 7.53, 13.16], [-0.0, 5.93, 15.23], [-2.06, 4.33, 15.23], [-2.06, 2.96, 17.29], [0.0, 7.53, 17.29], [-0.0, 5.93, 19.36], [-2.06, 4.33, 19.36], [-2.06, 2.96, 21.42], [0.0, 7.53, 21.42], [-0.0, 5.93, 23.49], [-2.06, 4.33, 23.49], [-2.07, 2.95, 25.56], [-0.02, 7.53, 25.53], [-0.08, 5.81, 27.46], [-2.12, 4.14, 27.74], [-2.29, 2.6, 30.08], [-0.12, 7.1, 29.74], [-1.66, 5.05, 53.7], [1.14, 3.01, 53.34], [-1.76, 6.96, 52.93], [-0.32, 4.27, 52.27], [-3.41, 3.09, 51.78], [0.06, 6.81, 51.57], [-1.05, 1.88, 51.36], [-2.14, 4.83, 50.98], [1.09, 4.02, 50.54], [-4.38, 6.16, 50.35], [-1.31, 7.28, 49.8], [-1.36, 3.97, 49.11], [-3.05, 2.48, 49.07], [-3.25, 5.8, 48.51], [-0.17, 5.81, 48.53], [0.01, 2.53, 48.04], [-4.42, 3.94, 47.91], [-4.43, 7.27, 47.29], [-1.33, 6.14, 46.63], [-2.06, 4.01, 46.51], [1.05, 4.88, 46.0], [-6.18, 7.84, 46.0], [-3.09, 6.97, 45.5], [-0.29, 3.17, 45.38], [-3.39, 4.31, 44.72], [-5.45, 6.9, 44.1], [-1.03, 5.5, 43.97], [0.85, 2.83, 43.46], [-2.25, 2.82, 43.46], [-4.12, 5.5, 42.95], [-2.35, 6.91, 42.82], [-0.3, 4.3, 42.2], [-3.39, 3.17, 41.54], [0.01, 6.97, 41.42], [-1.02, 1.91, 40.91], [-2.05, 4.88, 40.91], [1.04, 4.01, 40.41], [-4.42, 6.13, 40.29], [-1.32, 7.27, 39.62], [-1.32, 3.94, 39.0], [-3.09, 2.53, 38.88], [-3.28, 5.79, 38.37], [-0.18, 5.79, 38.36], [0.01, 2.53, 37.85], [-4.42, 3.94, 37.73], [-4.43, 7.27, 37.11], [-1.33, 6.14, 36.45], [-2.04, 4.01, 36.3], [1.06, 4.87, 35.84], [-6.21, 7.89, 35.81], [-3.11, 7.01, 35.29], [-0.29, 3.19, 35.13], [-3.4, 4.32, 34.54], [-5.47, 6.93, 33.98], [-0.99, 5.52, 33.9], [0.85, 2.63, 33.05], [-2.15, 2.88, 33.19], [-4.23, 5.51, 32.79], [-2.45, 6.86, 32.77], [-0.36, 4.33, 32.16], [-3.28, 3.74, 31.47], [-1.89, 5.4, 31.06], [0.74, 4.42, 30.32], [-3.73, 10.98, 53.7], [-0.92, 8.94, 53.34], [0.31, 1.03, 52.93], [-2.38, 10.19, 52.27], [-5.47, 9.02, 51.78], [-6.13, 6.81, 51.57], [-3.11, 7.81, 51.36], [-4.21, 10.76, 50.98], [-5.11, 4.02, 50.54], [1.81, 6.16, 50.35], [0.75, 1.35, 49.8], [-3.43, 9.9, 49.11], [-5.12, 8.41, 49.07], [2.94, 5.8, 48.51], [-6.37, 5.81, 48.53], [-2.06, 8.46, 48.04], [1.77, 3.94, 47.91], [1.77, 7.27, 47.29], [-7.52, 6.14, 46.63], [-4.12, 9.94, 46.51], [-5.15, 4.88, 46.0], [0.01, 7.84, 46.0], [-1.03, 1.04, 45.5], [-2.35, 9.1, 45.38], [2.8, 4.31, 44.72], [0.75, 6.9, 44.1], [-7.22, 5.5, 43.97], [-1.22, 8.76, 43.46], [-4.31, 8.75, 43.46], [2.07, 5.5, 42.95], [-0.29, 0.98, 42.82], [-2.36, 10.23, 42.2], [-5.46, 9.1, 41.54], [-6.19, 6.97, 41.42], [-3.08, 7.84, 40.91], [-4.12, 10.8, 40.91], [-5.16, 4.01, 40.41], [1.77, 6.13, 40.29], [0.74, 1.34, 39.62], [-3.38, 9.87, 39.0], [-5.15, 8.46, 38.88], [2.91, 5.79, 38.37], [-6.38, 5.79, 38.36], [-2.06, 8.46, 37.85], [1.77, 3.94, 37.73], [1.77, 7.27, 37.11], [-7.52, 6.14, 36.45], [-4.11, 9.92, 36.34], [-5.12, 4.9, 35.82], [0.02, 7.88, 35.89], [-1.04, 1.07, 35.29], [-2.34, 9.13, 35.14], [2.81, 4.24, 34.6], [0.74, 6.99, 34.05], [-7.2, 5.46, 33.9], [-1.06, 8.61, 33.27], [-4.38, 8.78, 33.24], [1.93, 5.49, 32.91], [-0.37, 0.77, 32.86], [-2.33, 9.99, 31.84], [2.59, 3.88, 31.41], [-4.0, 11.3, 31.06], [-4.95, 3.97, 30.14]], "relaxed_positions_A": [[-4.13, 5.51, 7.41], [-2.07, 10.03, 6.78], [-2.06, 8.91, 8.98], [-4.13, 7.53, 9.02], [-4.13, 5.92, 11.11], [-2.06, 10.24, 11.09], [-2.06, 8.89, 13.16], [-4.13, 7.53, 13.16], [-4.13, 5.93, 15.23], [-2.06, 10.26, 15.23], [-2.06, 8.89, 17.29], [-4.13, 7.53, 17.29], [-4.13, 5.93, 19.36], [-2.06, 10.26, 19.36], [-2.06, 8.89, 21.42], [-4.13, 7.53, 21.42], [-4.13, 5.93, 23.49], [-2.06, 10.26, 23.49], [-2.07, 8.94, 25.59], [-4.13, 7.57, 25.52], [-4.12, 5.79, 27.38], [-2.13, 10.2, 27.7], [-2.61, 8.07, 31.19], [-4.26, 6.75, 29.89], [-4.13, 11.44, 7.41], [2.06, 4.1, 6.78], [2.07, 2.98, 8.98], [0.0, 1.6, 9.02], [-4.13, 11.85, 11.11], [2.06, 4.31, 11.09], [2.06, 2.96, 13.16], [0.0, 1.6, 13.16], [0.0, 0.0, 15.23], [2.06, 4.33, 15.23], [2.06, 2.96, 17.29], [0.0, 1.6, 17.29], [0.0, 0.0, 19.36], [2.06, 4.33, 19.36], [2.06, 2.96, 21.42], [0.0, 1.6, 21.42], [0.0, 0.0, 23.49], [2.06, 4.33, 23.49], [2.07, 3.0, 25.57], [0.01, 1.64, 25.5], [0.05, 0.13, 27.59], [2.17, 4.3, 27.69], [-5.57, 8.69, 29.8], [0.05, 1.78, 29.67], [-0.01, 5.51, 7.41], [-2.07, 4.1, 6.78], [-2.06, 2.98, 8.98], [0.0, 7.53, 9.02], [0.0, 5.92, 11.11], [-2.06, 4.31, 11.09], [-2.06, 2.96, 13.16], [0.0, 7.53, 13.16], [0.0, 5.93, 15.23], [-2.06, 4.33, 15.23], [-2.06, 2.96, 17.29], [0.0, 7.53, 17.29], [0.0, 5.93, 19.36], [-2.06, 4.33, 19.36], [-2.06, 2.96, 21.42], [0.0, 7.53, 21.42], [0.0, 5.93, 23.49], [-2.06, 4.33, 23.49], [-2.07, 2.95, 25.57], [-0.03, 7.52, 25.54], [-0.1, 5.81, 27.49], [-2.13, 4.12, 27.73], [-2.31, 2.59, 30.07], [-0.16, 7.1, 29.76], [-1.66, 5.06, 53.74], [1.14, 3.03, 53.38], [-1.76, 6.97, 52.97], [-0.32, 4.28, 52.31], [-3.41, 3.1, 51.81], [0.06, 6.82, 51.61], [-1.05, 1.89, 51.39], [-2.14, 4.84, 51.02], [1.08, 4.04, 50.58], [-4.38, 6.17, 50.39], [-1.32, 7.29, 49.83], [-1.36, 3.99, 49.15], [-3.06, 2.5, 49.11], [-3.26, 5.81, 48.55], [-0.18, 5.82, 48.57], [0.01, 2.55, 48.08], [-4.42, 3.96, 47.95], [-4.43, 7.28, 47.33], [-1.33, 6.15, 46.67], [-2.06, 4.02, 46.55], [1.04, 4.89, 46.04], [-6.18, 7.85, 46.04], [-3.1, 6.99, 45.54], [-0.29, 3.18, 45.42], [-3.39, 4.32, 44.75], [-5.45, 6.92, 44.13], [-1.03, 5.51, 44.01], [0.84, 2.84, 43.5], [-2.25, 2.84, 43.49], [-4.12, 5.51, 42.98], [-2.36, 6.92, 42.86], [-0.3, 4.32, 42.24], [-3.4, 3.19, 41.58], [0.0, 6.99, 41.46], [-1.02, 1.93, 40.95], [-2.05, 4.89, 40.95], [1.03, 4.02, 40.44], [-4.42, 6.15, 40.33], [-1.33, 7.28, 39.66], [-1.32, 3.95, 39.04], [-3.09, 2.55, 38.92], [-3.29, 5.81, 38.41], [-0.19, 5.8, 38.4], [0.01, 2.55, 37.89], [-4.42, 3.96, 37.77], [-4.43, 7.28, 37.15], [-1.33, 6.15, 36.49], [-2.05, 4.02, 36.34], [1.06, 4.88, 35.88], [-6.21, 7.89, 35.85], [-3.11, 7.04, 35.33], [-0.3, 3.21, 35.16], [-3.41, 4.3, 34.55], [-5.46, 6.93, 34.01], [-0.99, 5.52, 33.94], [0.85, 2.64, 33.1], [-2.15, 2.85, 33.2], [-4.22, 5.52, 32.84], [-2.43, 6.88, 32.8], [-0.35, 4.34, 32.17], [-3.28, 3.71, 31.46], [-1.9, 5.38, 31.09], [0.75, 4.43, 30.36], [-3.73, 10.99, 53.74], [-0.92, 8.96, 53.38], [0.3, 1.04, 52.97], [-2.38, 10.21, 52.31], [-5.47, 9.03, 51.81], [-6.14, 6.82, 51.61], [-3.12, 7.82, 51.39], [-4.21, 10.77, 51.02], [-5.11, 4.04, 50.58], [1.81, 6.17, 50.39], [0.75, 1.37, 49.83], [-3.43, 9.91, 49.15], [-5.12, 8.43, 49.11], [2.94, 5.81, 48.55], [-6.37, 5.82, 48.57], [-2.06, 8.47, 48.08], [1.77, 3.96, 47.95], [1.76, 7.28, 47.33], [-7.53, 6.15, 46.67], [-4.12, 9.95, 46.55], [-5.15, 4.89, 46.04], [0.01, 7.85, 46.04], [-1.03, 1.06, 45.54], [-2.36, 9.11, 45.42], [2.8, 4.32, 44.75], [0.74, 6.92, 44.13], [-7.22, 5.51, 44.01], [-1.22, 8.77, 43.5], [-4.32, 8.77, 43.49], [2.07, 5.51, 42.98], [-0.29, 0.99, 42.86], [-2.37, 10.24, 42.24], [-5.46, 9.12, 41.58], [-6.19, 6.99, 41.46], [-3.08, 7.85, 40.95], [-4.12, 10.82, 40.95], [-5.16, 4.02, 40.44], [1.77, 6.15, 40.33], [0.74, 1.36, 39.66], [-3.39, 9.88, 39.04], [-5.16, 8.48, 38.92], [2.91, 5.81, 38.41], [-6.38, 5.8, 38.4], [-2.06, 8.47, 37.89], [1.77, 3.96, 37.77], [1.76, 7.28, 37.15], [-7.53, 6.15, 36.49], [-4.12, 9.94, 36.38], [-5.12, 4.9, 35.86], [0.02, 7.88, 35.92], [-1.05, 1.1, 35.33], [-2.35, 9.15, 35.17], [2.8, 4.23, 34.62], [0.75, 6.96, 34.09], [-7.2, 5.47, 33.98], [-1.06, 8.64, 33.32], [-4.38, 8.79, 33.26], [1.94, 5.49, 32.96], [-0.36, 0.79, 32.91], [-2.3, 10.0, 31.85], [2.62, 3.93, 31.39], [-3.97, 11.38, 31.12], [-4.97, 4.04, 30.17]], "largest_force_eV_per_A": 0.06}, "notes_on_the_results": {"warnings": ["The slab of Sc₄C₃ carries a field, by which its levels are put 0.12 eV lower at the interface than in its middle. The values are less sure for that.", "Alone, the slab of Sc₄C₃ has states deep in its gap, as a face that isn't fully reconstructed does. Its bare levels, the dipole and the work may therefore be far from a real surface's, and so may the line-up where the crystals hardly bond.", "In r²SCAN's narrower gaps the two crystals' bands overlap, so charge that passes between them may make the offsets too small.", "The joined cell has rearranged, moving an atom of Ga in InGaAs₂ by 1.8 Å, and another search could end elsewhere.", "Alone, the slab of Sc₄C₃ has rearranged, moving an atom of C by 3.3 Å. Its bare levels are that slab's, and the work is measured against it.", "The joined cell is the search's own, and wasn't started again from the lower bare film, so it may not be the lowest. A lower one would have a higher work, and could have another line-up and dipole.", "The comparison with measurements had each search's own bare slabs and joined cell, so it doesn't test a work that is found this way."], "why_null": "Values of bare_ionisation_energy_eV, bare_electron_affinity_eV and interface_dipole_eV that aren't known to be sound are left out."}, "run_times": ["structure search with the learned potential PET-MAD and D3 (198 atoms): 540 s on 16 vCPUs (AMD EPYC).", "r²SCAN+rVV10 potentials and edges of a bulk crystal in our DFT code, 2 runs (4 to 14 atoms): 6 to 11 s each on 16 vCPUs (AMD EPYC, Intel Xeon).", "HSE06 band edges of a bulk crystal in our DFT code, 2 runs (4 to 14 atoms): 7 to 14 s each on 16 vCPUs (AMD EPYC).", "r²SCAN+rVV10 relaxation of a slab in our DFT code, 6 runs (72 to 198 atoms): 65 to 1,056 s each on 16 vCPUs (AMD EPYC).", "r²SCAN+rVV10 single point of a slab in our DFT code, 3 runs (126 to 198 atoms): 305 to 1,944 s each on 16 vCPUs (AMD EPYC).", "r²SCAN+rVV10 single point of a slab in our DFT code, 4 runs (72 to 198 atoms): 47 to 941 s each on 16 vCPUs (AMD EPYC).", "r²SCAN+rVV10 relaxation of a slab in our DFT code (126 atoms): 791 s on 16 vCPUs (AMD EPYC).", "r²SCAN+rVV10 relaxation of the film that starts from the table's slab in our DFT code (126 atoms): 217 s on 16 vCPUs (Intel Xeon).", "r²SCAN+rVV10 single point of the film that starts from the table's slab in our DFT code (126 atoms): 242 s on 16 vCPUs (Intel Xeon).", "HSE06 band edges of InGaAs₂, at listed points and over the zone, in our DFT code (4 atoms): 11 s on 16 vCPUs (Intel Xeon).", "HSE06 band edges of Sc₄C₃, at listed points and over the zone, in our DFT code (14 atoms): 19 s on 16 vCPUs (Intel Xeon)."]}